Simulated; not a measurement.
{"reaction": "MoO2I2 + TiCl4 → MoO2ClI + TiCl3I", "what": "Exchange of ligands in the gas: I on Mo changes places with Cl on the Ti of TiCl4.", "about": "One reaction of two uncharged molecules in the gas. The first is a precursor for atomic layer or chemical vapour deposition, a fragment of one or the product of its earlier exchanges, and the other a co-reactant, etchant, by-product or radical that it may meet. Such reactions run where doses overlap, and are only analogues of those on a surface. The reaction was listed by rule, so the same pair may react faster in another way, and its molecules may never have been made. Each is taken as a monomer, though some, such as BH3 and many of Al's, dimerise. Formulas show which atoms are joined, and no multiple bonds.", "method": {"program": "PySCF 2.15.1, in Gaussian basis sets with density fitting. Elements beyond Kr have scalar-relativistic core potentials, and lighter ones no relativity.", "search": "The learned potential OrbMol-v2 searched each molecule's shapes, conformers and spins. It sought the path from random guesses with the bonds half made, and by drawing the free molecules together, and followed each saddle down on both sides. Isomers of one complex are taken to interconvert freely.", "structures": "The lowest few forms of each molecule and the lowest path's saddles were relaxed in ωB97X-D3(BJ), in def2-TZVP with def2-SVP on C and H. So were that path's intermediates, and the reactants' complex and the deepest one where the potential binds them by over 34 kJ/mol, in one whole spin. That functional also gave the harmonic vibrations (by finite differences), the dipoles, the Mayer bond orders and the Hirshfeld charges, whose free atoms are spherical, spin-restricted Hartree–Fock ones.", "energies": "Single points on those structures in def2-TZVPD, with no counterpoise correction. ωB97M-V is the main method, and each molecule has the spin that is lowest in it. Open shells are unrestricted, and so is a singlet saddle, pair's complex or molecule with a partly filled d shell, where ωB97X-D3(BJ) finds that lower. Those states were tested for stability only in that functional, from which the others start. The d⁰ molecules of Cr, Ru and Os were tested too, unless a doubt says otherwise, but are taken as open shells only where all four functionals prefer that by 8 kJ/mol or more, since exact exchange favours it. Other singlet molecules are restricted and untested. r²SCAN has no exact exchange, and usually puts barriers too low. Spin–orbit coupling is left out, but for the levels of free O, OH and halogen atoms, which are from separate first-order PBE0 runs in our DFT code.", "CCSD(T)": "On restricted Hartree–Fock orbitals with a frozen core, in def2-TZVPP, plus MP2's change on going to def2-QZVPP. It isn't extrapolated to a complete basis. Transition metals' outer s and p shells, and the d shells of Ga to Br and In to I, are correlated in these valence bases with no counterpoise correction, which overbinds their saddles and complexes (by up to 26 kJ/mol, or 39%, in a few tests in MP2).", "thermal_terms": "Ideal gases at 1 bar, of rigid rotors with unscaled harmonic vibrations, each in one conformer. The entropy of modes under about 100 cm⁻¹ is damped by Grimme's formula. All the methods share these terms.", "rates": "Transition-state theory from the free reactants over each saddle, with Eckart's tunnelling. That is in series with their meeting, as hard spheres 5 Å across, and with the products' parting, by detailed balance with such a meeting (or for a single product, with its falling apart at kT/h). They're forward rates, in the limit of high pressure, with any complex in a steady state. An error of 10 kJ/mol changes one eightfold at 300 °C. The shared entropies' error can be tenfold too, and isn't in the spread."}, "known_errors": ["Against measurements on small molecules, ωB97M-V missed three of our five marks. Its reaction enthalpies are off by 7 kJ/mol on average (8%) in 27 cases with no transition metal, which passed, and by 20 (24%) in 14 with one, which missed. Its 16 rates of abstraction are off threefold on average, which passed. Its 12 other rates are off twentyfold, and their changes between like cases by 106%, which missed. The worst are its only two of transition metals: Ti(NMe2)4 with NH3 is ten million times too slow, for no known reason, and Fe(CO)4 with H2, which changes spin, 20,000 times too fast. Its 20 activation energies are off by 7 kJ/mol (42%), which missed. In that order CCSD(T), which lacks that Ti case, is off by 6%, 16%, elevenfold, eightfold and 21%. Four more cases have no calculated rate. Nearly all the rates are of silanes and germanes, and none is of Mo, W, Ru, Rh or Ir, nor of an exchange between centres, a silylation, an addition to an oxo or a transfer of O.", "In 47 random cases with a rate, most of them small, a separate search from other random starts gave one over ten times higher in 1 (2%), by 300,000 times, and over ten times lower in 2.", "DFT refines only the potential's lowest saddle for a stage, unless that fails. "], "molecules": {"MoO2I2": {"spin": "singlet", "reacting_bonds": ["Mo–I 2.57 Å, order 1.12"], "charges_e": ["Mo +0.75"], "dipole_D": 1.74, "symmetry_number": 2}, "TiCl4": {"spin": "singlet", "reacting_bonds": ["Ti–Cl 2.16 Å, order 1.20"], "dipole_D": 0.0, "symmetry_number": 12}, "MoO2ClI": {"spin": "singlet", "reacting_bonds": ["Mo–Cl 2.24 Å, order 1.00"], "charges_e": ["Mo +0.82"], "dipole_D": 1.51, "symmetry_number": 1}, "TiCl3I": {"spin": "singlet", "reacting_bonds": ["Ti–I 2.50 Å, order 1.30"], "dipole_D": 0.55, "symmetry_number": 3}}, "reaction_enthalpy_at_298_K_kJ_mol": {"ωB97M-V": 12.6, "PW6B95-D3(BJ)": 11.5, "PBE0-D3(BJ)": 11.3, "r²SCAN-D4": 9.9, "CCSD(T)": 11.8, "range": "2.7 kJ/mol, 24% of their mean size", "signs": "agree"}, "of_which_zero_point_kJ_mol": 0.1, "reaction_entropy_at_298_K_J_mol_K": 17.3, "ωB97M-V_reaction_free_energy_at_1_bar_kJ_mol": {"100 °C": 6.2, "200 °C": 4.7, "300 °C": 3.1, "400 °C": 1.6}, "paths": [{"whole_spin": "singlet", "tries": 192, "path": "The lowest found. A lower one may exist.", "stages": [{"saddle_between": "the reactants' complex and an intermediate with both the old and the new bonds, by descents in DFT", "imaginary_mode_cm-1": "25i", "enthalpy_over_the_free_reactants_at_298_K_kJ_mol": {"ωB97M-V": 16.3, "PW6B95-D3(BJ)": 6.3, "PBE0-D3(BJ)": 12.9, "r²SCAN-D4": 23.9, "range": "17.6 kJ/mol, 119% of their mean size", "signs": "agree"}, "of_which_zero_point_kJ_mol": 1.8, "entropy_at_298_K_J_mol_K": -175.4, "parting": ["Mo–I 2.63 Å, order 0.94", "Ti–Cl 2.24 Å, order 0.93"], "forming": ["Mo–Cl 2.97 Å, order 0.25", "Ti–I 3.08 Å, order 0.33"], "charge_on_the_first_reactants_atoms_e": 0.09, "structure_Å": "Mo 0.00 0.00 0.00; I -0.62 1.81 -1.80; I -1.77 -1.48 1.17; O 1.36 -0.84 -0.43; O 0.47 1.00 1.23; Ti -0.17 -0.34 -3.97; Cl 1.90 0.27 -3.78; Cl -1.05 -1.55 -2.31; Cl 0.01 -1.96 -5.39; Cl -1.42 1.02 -5.12"}, {"saddle_between": "an intermediate with both the old and the new bonds and the products' complex, by descents in DFT", "imaginary_mode_cm-1": "60i", "enthalpy_over_the_free_reactants_at_298_K_kJ_mol": {"ωB97M-V": 31.5, "PW6B95-D3(BJ)": 20.0, "PBE0-D3(BJ)": 27.0, "r²SCAN-D4": 33.8, "range": "13.8 kJ/mol, 49% of their mean size", "signs": "agree"}, "of_which_zero_point_kJ_mol": 1.4, "entropy_at_298_K_J_mol_K": -172.6, "parting": ["Mo–I 3.23 Å, order 0.29", "Ti–Cl 3.07 Å, order 0.15"], "forming": ["Mo–Cl 2.31 Å, order 0.86", "Ti–I 2.55 Å, order 1.10"], "charge_on_the_first_reactants_atoms_e": 0.11, "structure_Å": "Mo 0.00 0.00 0.00; I -1.99 -0.21 -1.62; I 2.32 0.43 2.21; O 1.18 0.76 -0.89; O 0.48 -1.56 0.29; Ti 1.39 2.79 2.54; Cl -1.06 1.15 1.70; Cl 0.83 3.79 0.71; Cl 3.17 3.82 3.15; Cl 0.06 3.06 4.21"}], "lowest_complexes_found": [{"what": "the products' complex", "enthalpy_over_the_free_reactants_at_298_K_kJ_mol": {"ωB97M-V": 11.7, "PW6B95-D3(BJ)": -9.9, "PBE0-D3(BJ)": -0.5, "r²SCAN-D4": 10.0, "range": "21.6 kJ/mol, 269% of their mean size", "signs": "differ"}, "entropy_at_298_K_J_mol_K": -173.7, "parting": ["Mo–I 2.76 Å, order 0.82", "Ti–Cl 4.19 Å, order 0.00"], "forming": ["Mo–Cl 2.25 Å, order 1.11", "Ti–I 2.86 Å, order 0.53"], "other_bonds_between_the_two": ["O–Ti 1.87 Å, order 0.76"], "charge_on_the_first_reactants_atoms_e": 0.09}, {"what": "an intermediate with both the old and the new bonds", "enthalpy_over_the_free_reactants_at_298_K_kJ_mol": {"ωB97M-V": 29.9, "PW6B95-D3(BJ)": 21.6, "PBE0-D3(BJ)": 24.7, "r²SCAN-D4": 38.7, "range": "17.1 kJ/mol, 60% of their mean size", "signs": "agree"}, "entropy_at_298_K_J_mol_K": -160.8, "parting": ["Mo–I 2.75 Å, order 0.71", "Ti–Cl 2.43 Å, order 0.62"], "forming": ["Mo–Cl 2.52 Å, order 0.55", "Ti–I 2.73 Å, order 0.74"], "charge_on_the_first_reactants_atoms_e": 0.09}]}], "rates": {"°C": [100, 200, 300, 400], "log10_rate_constant_cm3_per_molecule_and_s": {"ωB97M-V": [-20.0, -19.1, -18.4, -18.0], "PW6B95-D3(BJ)": [-18.4, -17.8, -17.4, -17.1], "PBE0-D3(BJ)": [-19.4, -18.6, -18.0, -17.7], "r²SCAN-D4": [-20.4, -19.4, -18.7, -18.2], "range": [2.0, 1.6, 1.3, 1.1]}, "ωB97M-V_log10_chance_per_collision": [-10.3, -9.4, -8.8, -8.4], "ωB97M-V_limited_at_300_°C_by": "a saddle", "ωB97M-V_tunnelling_factor_at_the_highest_saddle": [1.0, 1.0, 1.0, 1.0]}, "run_times": ["search over shapes, conformers and spins, with the learned potential OrbMol-v2, 4 runs (5 atoms): 17 to 20 s each on 4 vCPUs (AMD EPYC, Intel Xeon).", "ωB97X-D3(BJ) relaxations and vibrations, and single points in four functionals, in PySCF, 4 runs (5 atoms): 186 to 438 s each on 8 vCPUs (AMD EPYC).", "search for a reaction's path, with the learned potential OrbMol-v2, 2 runs (10 atoms): 192 to 336 s each on 16 vCPUs (AMD EPYC).", "ωB97X-D3(BJ) saddle search and vibrations, and single points in four functionals, in PySCF, 2 runs (10 atoms): 7,786 to 10,075 s each on 16 vCPUs (Intel Xeon).", "ωB97X-D3(BJ) relaxation of a complex, its vibrations, and single points in four functionals, in PySCF, 2 runs (10 atoms): 2,938 to 3,394 s each on 16 vCPUs (AMD EPYC).", "CCSD(T) in a triple-zeta basis, and MP2 in that and a quadruple-zeta one, in PySCF, 4 runs (5 atoms): 423 to 1,362 s each on 8 vCPUs (AMD EPYC)."]}